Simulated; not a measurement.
{"property": "how strain changes a point defect's energies", "host": "zinc-blende GaAs", "formula": "GaAs", "defect": "Ga on a site of As paired with an interstitial Li", "symbol": "Ga_As–Li_i", "method": "Plane-wave PAW DFT, in a supercell of 256 sites with one k-point away from Γ, Gaussian smearing of 0.01 eV and no symmetry, at 0 K and without vibrations, dispersion or spin–orbit coupling. Each charge starts from its own lowest site, structure and spin, which a search of many sites, rebonded shapes and random moves had found in r²SCAN and HSE06, without strain and with an older build. Other low shapes or spins were tried again here, and any that came lower was taken. HSE06 relaxed the atoms to 0.005 eV/Å without strain, and to 0.01 at each strain of the series. DD-r²SCAN and r²SCAN each moved the atoms again, without strain. Each method has its own lattice and elastic constants, and its cutoff's middle is 390 eV in HSE06, 450 eV in DD-r²SCAN and 450 eV in r²SCAN. DD-r²SCAN is a dielectric-dependent global hybrid on r²SCAN, whose 8.6% of exact exchange is the inverse of r²SCAN's optical permittivity. G₀W₀ gives only the slope of the host's gap, on r²SCAN's orbitals and lattice and among 6×6×6 k-points, and warned that its gap or screening isn't converged. Each relaxed cell was searched for lower electronic states, with an open shell's net spin held. A strained one starts from the unstrained structure and magnetic order, so another form may come lower under strain. Dipoles come from the stress less the perfect supercell's, averaged over the defect's own symmetry. Charged formation energies have Kumagai and Oba's correction, with r²SCAN's static permittivity and its slope in the strain. Their dipoles take the band edge's own slope, in place of the program's estimated offset.", "known_error": "Against measurements, and as a share of their mean size, HSE06 missed the volumes of 12 dopants in Si, Ge, GaAs and diamond by 20% on average, the pressure shifts of 16 levels in Si, Ge, GaAs and InP by 19%, and the traceless dipoles of 6 defects in Si and diamond by 26%, with every clear sign right. Most of those levels' shifts are largely the band's own. No other host was checked, and so no oxide or nitride.", "definitions": "Strain and stress are positive in tension. The conventional cell's a lies along x and its b in the plane of x and y, and tensors are listed as xx, yy, zz, yz, xz and xy. The elastic dipole is minus the formation energy's slope in the strain, with the atoms' chemical potentials fixed. The relaxation volume is that energy's slope in the pressure, where 1 Å³ is 6.24 meV/GPa. It's the crystal's change of volume at a fixed number of sites. An atom's listed neighbours are only its nearest, and may leave out bonds that are over about a tenth longer. A charged defect's values depend on where its electrons go, and have the Fermi level tied to the valence band's top unless they name the conduction band. Where a strain splits either edge, dipoles and slopes take its mean, while the series takes the highest valence state and the lowest conduction one. Under biaxial strain the crystal is a film on the named plane with a free face, and under uniaxial stress a bar along the named direction with free sides, both by linear elasticity. Slopes are for the printed orientation under each equivalent plane or direction. The series takes at each sign the one that lowers the energy most, as if the defect could turn. Each charge is oriented and turned by itself, so the difference of two charges' printed slopes needn't be a level's.", "notes": ["At the charge +1: Another spin lay close in the search, so the spin is uncertain.", "At a biaxial strain of -2% in HSE06, the charge +1 may have changed its form, as an atom moved 0.40 Å."], "host_crystal": {"space_group": "F-43m", "a_b_c_Å": {"HSE06": [5.684, 5.684, 5.684], "DD-r²SCAN": [5.658, 5.658, 5.658], "r²SCAN": [5.668, 5.668, 5.668]}, "volume_per_atom_Å3": {"HSE06": 22.95, "DD-r²SCAN": 22.64, "r²SCAN": 22.76}, "bulk_modulus_GPa": {"HSE06": 72, "DD-r²SCAN": 75, "r²SCAN": 72}, "elastic_constants_in_HSE06_GPa": {"C11": 117, "C12": 50, "C44": 60}, "band_gap_eV": {"HSE06": 1.28, "DD-r²SCAN": 1.4, "r²SCAN": 0.96}, "gap_under_pressure_meV_per_GPa": {"HSE06": 117.0, "DD-r²SCAN": 113.9, "r²SCAN": 110.7, "G₀W₀": 123.9}, "dipole_to_add_per_unit_charge_for_the_conduction_band_in_HSE06_eV": [8.4, 8.4, 8.4, 0.0, 0.0, 0.0]}, "states": [{"charge": 1, "net_spin_μB": 0, "structure_in_HSE06": {"point_group_within_0.04_Å": "m", "in_words": "One Li lies between the sites, with 3 As at 2.54 to 2.58 Å, 1 Ga at 2.56 Å and 5 Ga at 2.77 to 3.00 Å. One Ga has 3 Ga at 2.38 to 2.46 Å and 1 Li at 2.56 Å, and lies 0.31 Å from a site of As, which in the perfect crystal has 4 neighbours at a mean 2.46 Å. The host's other largest moves are Ga by 0.38 Å.", "nearest_atoms_Å": ["Ga 0.77 0.67 0.77", "Li -0.77 -0.67 -0.77", "Ga 2.02 2.27 2.02", "Ga -0.95 -0.59 1.99", "Ga 1.99 -0.59 -0.95", "As -2.34 -2.14 0.60", "As 0.60 -2.14 -2.33", "As -2.32 0.72 -2.32", "Ga -0.86 -3.55 -0.86", "Ga -3.77 -0.70 -0.82", "Ga -0.82 -0.70 -3.77", "Ga -1.08 2.41 -1.08"]}, "Bader_charges_and_volumes_in_HSE06": "Li +0.86 e and 3.4 Å³; Ga -0.14 e and 24.8 Å³; the perfect host's As -0.82 e and 29.4 Å³; the perfect host's Ga +0.82 e and 16.5 Å³", "elastic_dipole_eV": {"HSE06": [7.8, 6.3, 7.8, 3.3, -1.6, 3.3], "DD-r²SCAN": [7.2, 5.2, 7.2, 3.9, -1.9, 3.9], "r²SCAN": [6.7, 3.7, 6.7, 4.3, -1.7, 4.3]}, "relaxation_volume_Å3": {"HSE06": 16.2, "DD-r²SCAN": 14.0, "r²SCAN": 12.6}, "relaxation_volume_with_the_Fermi_level_at_the_conduction_band_Å3": {"HSE06": 34.9, "DD-r²SCAN": 32.3, "r²SCAN": 30.3}, "slopes_of_the_formation_energy": {"meV_per_%_of_biaxial_strain": {"(0 0 1), (1 0 0)": {"HSE06": -75, "DD-r²SCAN": -62, "r²SCAN": -46}, "(0 1 0)": {"HSE06": -101, "DD-r²SCAN": -100, "r²SCAN": -102}}, "meV_per_%_of_strain_under_uniaxial_stress": {"[1 1 0], [0 1 1]": {"HSE06": -70, "DD-r²SCAN": -70, "r²SCAN": -67}, "[1 -1 0], [0 1 -1]": {"HSE06": -3, "DD-r²SCAN": 9, "r²SCAN": 21}, "[1 0 -1]": {"HSE06": -66, "DD-r²SCAN": -68, "r²SCAN": -68}, "[1 0 1]": {"HSE06": -33, "DD-r²SCAN": -30, "r²SCAN": -33}}}}, {"charge": 0, "net_spin_μB": 1, "structure_in_HSE06": {"point_group_within_0.04_Å": "m", "in_words": "One Li lies between the sites, with 1 Ga at 2.50 Å, 3 As at 2.55 to 2.56 Å and 6 Ga at 2.77 to 2.96 Å. One Ga has 3 Ga at 2.38 to 2.45 Å, 1 Li at 2.50 Å and 1 Ga at 2.61 Å, and lies on a site of As, which in the perfect crystal has 4 neighbours at a mean 2.46 Å. The largest moments, in μB, are 0.20 on Ga and 0.19 on Ga.", "nearest_atoms_Å": ["Li -0.73 0.71 0.73", "Ga 0.73 -0.71 -0.73", "Ga 2.06 -2.15 -2.06", "Ga -0.83 0.66 -2.04", "Ga 2.04 0.66 0.83", "As -2.26 2.20 -0.66", "As 0.66 2.20 2.26", "As -2.25 -0.68 2.25", "Ga -0.82 -2.14 0.82", "Ga -0.80 3.62 0.80", "Ga -3.69 0.76 0.79", "Ga -0.79 0.76 3.69"]}, "Bader_charges_and_volumes_in_HSE06": "Li +0.85 e and 3.3 Å³; Ga -0.19 e and 23.2 Å³", "elastic_dipole_eV": {"HSE06": [5.6, 4.6, 5.6, 2.4, 0.9, -2.4], "DD-r²SCAN": [5.6, 4.4, 5.6, 2.5, 1.0, -2.5], "r²SCAN": [5.4, 4.0, 5.4, 2.5, 0.9, -2.5]}, "relaxation_volume_Å3": {"HSE06": 11.7, "DD-r²SCAN": 11.1, "r²SCAN": 10.9}, "slopes_of_the_formation_energy": {"meV_per_%_of_biaxial_strain": {"(0 0 1), (1 0 0)": {"HSE06": -54, "DD-r²SCAN": -52, "r²SCAN": -48}, "(0 1 0)": {"HSE06": -74, "DD-r²SCAN": -73, "r²SCAN": -73}}, "meV_per_%_of_strain_under_uniaxial_stress": {"[1 1 0], [0 1 -1]": {"HSE06": -2, "DD-r²SCAN": 0, "r²SCAN": 2}, "[1 -1 0], [0 1 1]": {"HSE06": -51, "DD-r²SCAN": -51, "r²SCAN": -49}, "[1 0 -1]": {"HSE06": -27, "DD-r²SCAN": -26, "r²SCAN": -27}, "[1 0 1]": {"HSE06": -46, "DD-r²SCAN": -46, "r²SCAN": -45}}}}, {"charge": -1, "net_spin_μB": 0, "structure_in_HSE06": {"point_group_within_0.04_Å": "3m", "in_words": "One Li lies between the sites, with 1 Ga at 2.44 Å, 3 As at 2.56 Å and 3 Ga at 2.76 Å. One Ga has 4 Ga at 2.36 to 2.42 Å and 1 Li at 2.44 Å, and lies on a site of As, which in the perfect crystal has 4 neighbours at a mean 2.46 Å.", "nearest_atoms_Å": ["Ga -0.70 0.70 -0.70", "Li 0.70 -0.70 0.70", "Ga -2.07 2.07 -2.07", "Ga 0.72 -0.72 -2.05", "Ga -2.05 -0.72 0.72", "Ga 0.72 2.05 0.72", "As 2.23 -2.23 -0.68", "As -0.68 -2.23 2.23", "As 2.23 0.67 2.23"]}, "Bader_charges_and_volumes_in_HSE06": "Li +0.86 e and 3.3 Å³; Ga -0.18 e and 21.9 Å³", "elastic_dipole_eV": {"HSE06": [5.2, 5.2, 5.2, -0.6, 0.6, -0.6], "DD-r²SCAN": [5.2, 5.2, 5.2, -0.6, 0.6, -0.6], "r²SCAN": [4.9, 4.9, 4.9, -0.5, 0.5, -0.5]}, "relaxation_volume_Å3": {"HSE06": 11.5, "DD-r²SCAN": 11.0, "r²SCAN": 10.9}, "relaxation_volume_with_the_Fermi_level_at_the_conduction_band_Å3": {"HSE06": -7.2, "DD-r²SCAN": -7.2, "r²SCAN": -6.9}, "slopes_of_the_formation_energy": {"meV_per_%_of_biaxial_strain": {"(0 0 1), (0 1 0), (1 0 0)": {"HSE06": -60, "DD-r²SCAN": -59, "r²SCAN": -56}}, "meV_per_%_of_strain_under_uniaxial_stress": {"[1 1 0], [1 0 -1], [0 1 1]": {"HSE06": -24, "DD-r²SCAN": -23, "r²SCAN": -22}, "[1 -1 0], [0 1 -1], [1 0 1]": {"HSE06": -35, "DD-r²SCAN": -35, "r²SCAN": -33}}}}], "levels": [{"transition": "(+1/0)", "notes": ["In r²SCAN it lies outside the gap."], "above_the_valence_band_eV": {"HSE06": 0.18, "DD-r²SCAN": 0.09, "r²SCAN": -0.04}, "growth_of_its_distance_from_the_valence_band_meV_per_GPa": {"HSE06": -28, "DD-r²SCAN": -18, "r²SCAN": -10}, "growth_of_its_distance_from_the_conduction_band_meV_per_GPa": {"HSE06": 145, "DD-r²SCAN": 132, "r²SCAN": 121}}, {"transition": "(0/-1)", "above_the_valence_band_eV": {"HSE06": 0.41, "DD-r²SCAN": 0.41, "r²SCAN": 0.24}, "growth_of_its_distance_from_the_valence_band_meV_per_GPa": {"HSE06": -1, "DD-r²SCAN": 0, "r²SCAN": 0}, "growth_of_its_distance_from_the_conduction_band_meV_per_GPa": {"HSE06": 118, "DD-r²SCAN": 114, "r²SCAN": 111}}], "agreement_of_the_methods": "Each of the defect's volumes and slopes has 3 methods. Of the 22 that aren't close to zero, they differ on the sign of 1 (the uniaxial slope for the charge +1 on [1 -1 0]), and their range is a median 6% of the largest size. They agree on the order of the charges' volumes.", "series_in_HSE06": {"hydrostatic_pressure": {"volume_change_%": [-1.5, 0.0, 1.5], "pressure_GPa": [1.12, 0.0, -1.04], "band_gap_eV": [1.413, 1.285, 1.158], "charge_+1": {"change_in_formation_energy_meV": [106, 0, -108], "the_same_at_the_conduction_band_meV": [234, 0, -235], "mean_distance_from_Li_to_its_3_nearest_As_Å": [2.545, 2.558, 2.571], "mean_distance_from_Ga_to_its_3_nearest_Ga_Å": [2.421, 2.43, 2.439]}, "charge_0": {"change_in_formation_energy_meV": [79, 0, -79], "mean_distance_from_Li_to_its_3_nearest_Ga_Å": [2.664, 2.678, 2.691], "mean_distance_from_Ga_to_its_4_nearest_Ga_Å": [2.459, 2.473, 2.487]}, "charge_-1": {"change_in_formation_energy_meV": [79, 0, -79], "mean_distance_from_Li_to_its_1_nearest_Ga_Å": [2.426, 2.438, 2.45], "mean_distance_from_Ga_to_its_4_nearest_Ga_Å": [2.398, 2.409, 2.42]}, "(+1/0)_above_the_valence_band_eV": [0.152, 0.179, 0.208], "(0/-1)_above_the_valence_band_eV": [0.408, 0.409, 0.409]}, "biaxial_strain_on_(0 0 1)_unless_another_is_named": {"strain_%": [-2.0, -1.0, 0.0, 1.0, 2.0], "stress_GPa": [-2.67, -1.29, 0.0, 1.2, 2.32], "volume_change_per_unit_strain": 1.15, "band_gap_eV": [1.392, 1.342, 1.285, 1.114, 0.947], "rise_of_the_valence_top_beyond_its_mean_slope_meV": [82, 39, 0, 72, 141], "what_spin–orbit_coupling_would_add_to_that_rise_meV": [1, 1, 0, -29, -48], "charge_+1": {"plane": ["(0 0 1)", "(0 0 1)", null, "(0 1 0)", "(0 1 0)"], "change_in_formation_energy_meV": [136, 97, 0, -34, -81], "the_same_at_the_conduction_band_meV": [244, 155, 0, -205, -418], "mean_distance_from_Li_to_its_3_nearest_As_Å": [2.534, 2.549, 2.558, 2.572, 2.583], "mean_distance_from_Ga_to_its_3_nearest_Ga_Å": [2.472, 2.427, 2.43, 2.439, 2.448]}, "charge_0": {"plane": ["(0 0 1)", "(0 0 1)", null, "(0 1 0)", "(0 1 0)"], "change_in_formation_energy_meV": [64, 39, 0, -79, -164], "mean_distance_from_Li_to_its_3_nearest_Ga_Å": [2.676, 2.685, 2.678, 2.706, 2.733], "mean_distance_from_Ga_to_its_4_nearest_Ga_Å": [2.448, 2.458, 2.473, 2.481, 2.489]}, "charge_-1": {"change_in_formation_energy_meV": [40, 22, 0, -132, -259], "mean_distance_from_Li_to_its_1_nearest_Ga_Å": [2.42, 2.429, 2.438, 2.446, 2.455], "mean_distance_from_Ga_to_its_4_nearest_Ga_Å": [2.392, 2.4, 2.409, 2.418, 2.427]}, "(+1/0)_above_the_valence_band_eV": [0.106, 0.121, 0.179, 0.134, 0.096], "(0/-1)_above_the_valence_band_eV": [0.384, 0.391, 0.409, 0.356, 0.314]}, "uniaxial_stress_along_[1 1 0]_unless_another_is_named": {"strain_%": [-1.0, 0.0, 1.0], "stress_GPa": [-1.25, 0.0, 1.19], "volume_change_per_unit_strain": 0.56, "band_gap_eV": [1.27, 1.285, 1.2], "rise_of_the_valence_top_beyond_its_mean_slope_meV": [59, 0, 34], "what_spin–orbit_coupling_would_add_to_that_rise_meV": [-24, 0, -7], "charge_+1": {"direction": ["[1 -1 0]", null, "[1 1 0]"], "change_in_formation_energy_meV": [44, 0, -34], "the_same_at_the_conduction_band_meV": [29, 0, -119], "mean_distance_from_Li_to_its_3_nearest_As_Å": [2.552, 2.558, 2.56], "mean_distance_from_Ga_to_its_3_nearest_Ga_Å": [2.435, 2.43, 2.437]}, "charge_0": {"direction": ["[1 1 0]", null, "[1 -1 0]"], "change_in_formation_energy_meV": [-16, 0, -51], "mean_distance_from_Li_to_its_3_nearest_Ga_Å": [2.684, 2.678, 2.676], "mean_distance_from_Ga_to_its_4_nearest_Ga_Å": [2.463, 2.473, 2.478]}, "charge_-1": {"direction": ["[1 1 0]", null, "[1 -1 0]"], "change_in_formation_energy_meV": [-36, 0, -69], "mean_distance_from_Li_to_its_1_nearest_Ga_Å": [2.434, 2.438, 2.444], "mean_distance_from_Ga_to_its_4_nearest_Ga_Å": [2.405, 2.409, 2.414]}, "(+1/0)_above_the_valence_band_eV": [0.119, 0.179, 0.162], "(0/-1)_above_the_valence_band_eV": [0.389, 0.409, 0.39]}}, "run_times": ["r²SCAN relaxation and search for lower states of the perfect supercell, in the DFT code (256 atoms): 281 s on 32 vCPUs (AMD EPYC).", "r²SCAN relaxation, in the DFT code (257 atoms): 451 s on 16 vCPUs (AMD EPYC 9755).", "r²SCAN relaxation, in the DFT code (257 atoms): 453 s on 32 vCPUs (AMD EPYC 9755).", "HSE06 relaxation and search for lower states of the perfect supercell, in the DFT code (256 atoms): 90 s on one H200.", "HSE06 relaxation, in the DFT code, 2 runs (257 atoms): 25 to 47 s each on one H100.", "HSE06 relaxation and search for lower states, in the DFT code, 4 runs (257 atoms): 99 to 206 s each on one H100.", "HSE06 relaxations and searches for lower states under strain of the perfect supercell, in the DFT code, 5 runs (256 atoms): 169 to 315 s each on one H200.", "HSE06 relaxations and searches for lower states under strain, in the DFT code, 3 runs (257 atoms): 743 to 883 s each on one H100.", "DD-r²SCAN relaxation and search for lower states of the perfect supercell, in the DFT code (256 atoms): 122 s on one H200.", "DD-r²SCAN relaxation and search for lower states, in the DFT code, 3 runs (257 atoms): 136 to 159 s each on one H100.", "r²SCAN relaxation and search for lower states, in the DFT code, 3 runs (257 atoms): 574 to 1,223 s each on 32 vCPUs (AMD EPYC 9755, Intel Xeon 6975P-C)."]}